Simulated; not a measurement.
{"material": "amorphous Ge₃₂Sb₁₃Ga₆Se₄₉", "family": "chalcogenide glasses", "design": {"Ge": 32, "As": 0, "Sb": 13, "Si": 0, "Ga": 6, "chalcogens": {"Se": 100}}, "nominal_atomic_percent": {"Ge": 32, "Sb": 13, "Ga": 6, "Se": 49.0}, "method": "One small cell of this glass, which a learned potential quenched from the melt. r²SCAN-D3 in the DFT code relaxed the atoms without spin, in a cell whose volume the potential had set, and HSE06 was run on the result. A gap lies between a cell's highest filled and lowest empty levels at Γ. The gap without tail states leaves about four orbitals per hundred atoms out of each band. The formation energy is from the elements' crystals, with no correction. The quench is many orders of magnitude faster than any real melt's, and the glass has no hydrogen or pores, so a deposited film may be denser or lighter. This composition may crystallise or unmix when it is really melted. In tests r²SCAN-D3 lowered the potential's resting cells by 20 to 75 meV/atom, so the potential's structures are approximate.", "check_against_measurements": "None of these values has been checked against measurements.", "atoms_in_the_cell": {"Ga": 5, "Ge": 26, "Sb": 11, "Se": 40}, "shows_crystalline_order": false, "formation_energy_ev_per_atom": -0.178, "r2scan_gap_ev": 0.489, "r2scan_gap_without_tail_states_ev": 1.422, "hse06_gap_ev": 0.714, "hse06_gap_without_tail_states_ev": 1.79, "relaxation": {"converged": true, "steps": 14, "energy_change_ev": -2.468, "largest_force_left_ev_per_angstrom": 0.035}, "structure_from_the_learned_potential": {"cubic_cell_side_angstrom": 13.184, "positions_angstrom": {"Ga": [[6.493, 7.988, 12.107], [4.284, 4.085, 5.394], [8.838, 6.164, 10.907], [8.11, 12.275, 5.932], [3.887, 6.538, 0.992]], "Ge": [[8.965, 2.085, 11.369], [11.069, 6.61, 5.634], [6.182, 2.39, 8.068], [7.266, 7.055, 8.222], [9.598, 2.26, 7.2], [6.309, 4.105, 3.106], [12.725, 7.681, 0.36], [1.075, 9.137, 2.152], [7.774, 9.053, 4.011], [0.114, 0.807, 2.697], [1.453, 8.151, 12.014], [6.772, 11.711, 11.818], [10.833, 7.304, 2.563], [9.069, 12.198, 1.087], [10.47, 3.608, 3.006], [5.59, 0.706, 11.679], [0.357, 4.193, 0.57], [11.246, 13.174, 8.842], [5.194, 10.172, 6.658], [0.895, 7.986, 9.6], [2.39, 3.296, 8.43], [10.901, 10.79, 4.168], [2.316, 3.385, 2.111], [4.358, 0.122, 8.375], [10.007, 9.543, 10.629], [10.342, 1.97, 4.87]], "Sb": [[5.694, 0.995, 1.165], [0.36, 11.685, 12.596], [0.504, 4.913, 7.279], [2.219, 7.247, 6.169], [7.191, 9.793, 8.454], [3.12, 10.65, 8.241], [2.959, 3.085, 11.104], [8.495, 4.515, 1.396], [1.1, 9.964, 6.266], [12.945, 1.404, 5.334], [4.287, 8.672, 4.546]], "Se": [[8.939, 6.779, 4.202], [12.59, 11.883, 1.889], [4.502, 4.377, 7.823], [8.181, 1.941, 0.683], [12.675, 9.451, 8.399], [12.201, 12.444, 6.584], [2.433, 10.088, 13.165], [5.578, 9.858, 10.788], [3.026, 6.364, 11.97], [2.196, 6.954, 2.645], [5.71, 12.288, 5.647], [4.549, 4.122, 1.26], [9.149, 11.822, 11.585], [11.764, 9.741, 12.557], [2.386, 1.003, 1.968], [11.869, 2.375, 1.386], [8.011, 3.953, 7.448], [5.679, 5.901, 4.579], [5.8, 7.881, 1.185], [12.204, 8.543, 4.314], [9.972, 4.358, 11.964], [9.644, 6.9, 8.761], [3.347, 0.416, 10.863], [2.487, 1.196, 7.289], [9.069, 10.017, 6.028], [8.916, 8.102, 12.435], [3.138, 7.78, 8.548], [9.48, 9.823, 2.268], [0.543, 2.709, 11.819], [12.103, 5.236, 3.675], [8.668, 0.168, 8.071], [13.081, 5.822, 9.625], [9.088, 0.151, 3.983], [2.571, 10.585, 3.865], [6.584, 11.582, 1.097], [2.076, 3.944, 4.485], [6.408, 6.117, 10.527], [5.632, 2.28, 4.53], [11.496, 2.466, 8.614], [6.518, 2.677, 10.625]]}}, "structure_relaxed_by_dft": {"cubic_cell_side_angstrom": 13.184, "positions_angstrom": {"Ga": [[6.869, 7.934, 12.002], [4.168, 3.881, 5.424], [9.017, 5.991, 10.731], [8.009, 12.27, 5.862], [4.218, 6.564, 0.896]], "Ge": [[9.211, 2.02, 11.258], [11.25, 6.863, 5.556], [6.123, 2.105, 7.734], [7.173, 6.974, 8.126], [9.425, 2.351, 7.249], [6.328, 4.13, 3.345], [12.966, 8.163, 0.67], [1.713, 9.302, 1.888], [7.744, 8.96, 4.109], [0.185, 0.853, 2.844], [1.582, 8.049, 12.055], [6.733, 11.768, 11.897], [10.837, 7.262, 2.423], [9.035, 12.105, 1.133], [10.434, 3.668, 3.172], [5.659, 0.824, 11.725], [0.29, 4.369, 0.615], [10.949, 12.949, 8.792], [5.085, 10.106, 6.827], [1.005, 7.823, 9.636], [2.042, 3.191, 8.509], [10.808, 10.819, 3.977], [2.267, 3.5, 2.172], [4.036, 0.136, 8.404], [9.851, 9.07, 9.527], [10.373, 1.948, 4.968]], "Sb": [[5.708, 1.13, 1.239], [0.55, 11.809, 12.533], [0.161, 4.757, 7.466], [1.953, 7.524, 6.081], [7.226, 9.862, 8.58], [3.213, 10.733, 8.601], [2.819, 3.196, 11.097], [8.39, 4.556, 1.573], [1.226, 10.302, 6.587], [12.929, 1.457, 5.535], [4.22, 8.659, 4.582]], "Se": [[8.964, 6.788, 4.418], [12.661, 12.028, 1.75], [4.281, 3.953, 7.834], [8.146, 2.042, 0.766], [12.933, 9.629, 8.682], [11.833, 12.495, 6.522], [2.691, 10.228, 12.85], [5.743, 9.781, 10.817], [3.337, 6.458, 11.866], [2.494, 7.059, 2.467], [5.658, 12.09, 5.535], [4.601, 4.099, 1.406], [9.042, 11.708, 11.724], [11.998, 9.935, 12.429], [2.427, 1.083, 2.049], [11.885, 2.528, 1.533], [7.84, 4.05, 7.386], [5.558, 5.787, 4.833], [6.24, 7.782, 1.104], [12.22, 8.679, 4.024], [10.046, 4.291, 11.945], [9.678, 6.743, 8.513], [3.427, 0.543, 10.947], [1.814, 0.904, 7.871], [9.154, 10.097, 5.925], [9.302, 8.14, 11.888], [3.021, 7.26, 8.457], [9.28, 9.769, 2.172], [0.545, 2.64, 12.057], [12.116, 5.313, 3.672], [8.445, 0.164, 7.995], [12.856, 5.859, 9.78], [8.838, 0.378, 4.023], [2.744, 10.687, 3.497], [6.404, 11.693, 1.16], [1.979, 3.963, 4.542], [6.57, 6.06, 10.481], [5.672, 2.172, 4.559], [11.072, 2.29, 8.985], [6.717, 2.465, 10.406]]}}, "run_times": ["a learned potential's quench at 0.5 K/ps in LAMMPS, 4 melts to a run, 4 runs (400 atoms): 6,278 to 7,028 s each on 4 vCPUs (AMD EPYC).", "a learned potential's quench of 6 small cells in LAMMPS (82 atoms): 328 s on 4 vCPUs (AMD EPYC).", "r²SCAN-D3 relaxation, 6 runs (77 to 82 atoms): 137 to 348 s each on 16 vCPUs (AMD EPYC, Intel Xeon).", "r²SCAN-D3 single point, 6 runs (77 to 82 atoms): 13 to 20 s each on 16 vCPUs (AMD EPYC).", "HSE06 single point, 6 runs (77 to 82 atoms): 36 to 52 s each on 16 vCPUs (AMD EPYC)."]}